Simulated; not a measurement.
{"formula": "Sc5Ti5Sn6", "space_group": "Amm2", "property": "orbital make-up of the electronic states", "method": {"name": "r²SCAN, with Löwdin's projections of the states", "program": "our DFT code", "known_error": "In our tests on 61 crystals, our DFT code and VASP agreed within 0.05 eV on a centre and 1 point on a share nine times in ten, but another choice of orbitals often changes a share by 10 to 60% of itself, and typically moves a centre by 0.1 eV, or by 0.3 for an early metal's d and 0.7 for a metal's p."}, "notes": ["Our DFT code projects the states on free atoms' orbitals, made orthogonal by Löwdin's method, and our own script averages over energy, so counts and shares are approximate.", "A shell's centre is the mean energy of the middle 80% of its filled states, over all its element's atoms, and its marks are the means around their 10% and 90% points. Its count includes its share of the bonds, so a formally empty shell has one too.", "Energies are from the Fermi level, and states are counted down to −17 eV. A shell may have gaps between its marks, so its centre is a mean and needn't be a level. Weight in a distant band can pull a mark far out, and the centre too.", "Densities of states are of both spins, and are converged to about 5%, except beside narrow peaks and in dips. Those at the Fermi level are averaged over about 0.1 eV, so beside a steep edge they take in its tail.", "The rest of the states lies in shells that aren't named, such as most elements' outer s, or in no orbital, as between the atoms. Most metals' empty p shells aren't projected on, so their neighbours' counts and shares take in part of that weight.", "The d shell of Sc is wide enough to take in part of the neighbours' states, so its weight in the filled states and at the Fermi level can be too high.", "These states are calculated without spin–orbit coupling, which would split Sn 5p.", "The remaining notes are on the crystal's structure and ground state.", "r²SCAN can give a metal moments that are too large, or that the real one lacks, and can choose the wrong order."], "structure": {"cell": {"a": 5.703, "b": 14.241, "c": 8.309}, "sites": [["Sc", "2a", 0, 0, 0], ["Sc", "4d", 0, 0.1188, 0.3645], ["Sc", "4e", 0.5, 0.1198, 0.1268], ["Ti", "2b", 0.5, 0, 0.4928], ["Ti", "8f", 0.2512, 0.1672, 0.7455], ["Sn", "2a", 0, 0, 0.6412], ["Sn", "2b", 0.5, 0, 0.8457], ["Sn", "4d", 0, 0.1992, 0.0463], ["Sn", "4e", 0.5, 0.1952, 0.4455]], "relaxed_in": "r²SCAN", "starting_structure": "a guess, made by putting other elements into another crystal's structure, and relaxing or resizing it with learned potentials"}, "values": {"filled_shells": {"Sc 3d": {"electrons_per_atom": 1.9, "centre_eV": -1.36, "lower_mark_eV": -4.7, "upper_mark_eV": -0.3}, "Ti 3d": {"electrons_per_atom": 2.9, "centre_eV": -1.4, "lower_mark_eV": -3.9, "upper_mark_eV": -0.3}, "Sn 5s": {"electrons_per_atom": 1.4, "centre_eV": -7.87, "lower_mark_eV": -9.2, "upper_mark_eV": -4.9}, "Sn 5p": {"electrons_per_atom": 3.3, "centre_eV": -2.66, "lower_mark_eV": -5.0, "upper_mark_eV": -1.1}}, "states_at_the_fermi_level_per_eV_per_atom": 0.5, "mean_states_per_eV_per_atom_in_ranges_from_the_fermi_level": {"−1.5 to 0 eV": 0.84, "−0.3 to 0 eV": 0.55, "0 to 0.3 eV": 0.57, "0 to 1.5 eV": 0.92}, "shares_at_the_fermi_level_percent": {"Ti 3d": 57, "Sc 3d": 32, "Sn 5p": 4, "the rest": 7}, "states_at_the_fermi_level_per_eV_per_atom_of_its_element": {"Sc 3d": 0.5, "Ti 3d": 0.9, "Sn 5s": 0.005, "Sn 5p": 0.059}}, "ground_state": {"method": "r²SCAN", "program": "our DFT code", "energy_above_hull_meV_per_atom": 6, "magnetic_order": "ferromagnetic"}, "notes_on_the_results": {"notes": ["Within 1.5 eV of the Fermi level the density of states, per eV and atom and averaged over about 0.1 eV, is highest (1.17) at +1.35 eV. Within 1.5 eV of the Fermi level it is lowest (0.48) at −0.05 eV."]}, "run_times": {"this_property": ["Our DFT code, r²SCAN single point with density of states (16 atoms, 150 k-points, 972-point k-mesh for the density of states, spin-polarised): 3.7 min on 16 vCPUs (AMD EPYC)."]}}